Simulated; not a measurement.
{"formula": "AgBi3O2(PO4)2", "space_group": "P1", "property": "surface energy and band edges", "of": {"face": "(0 1 0)", "terminations": ["half a plane of Bi, with O at 0.78 Å beneath it as cut", "half a plane of Bi, with 2 O at 0.67 Å beneath it as cut"]}, "method": {"name": "r²SCAN on a slab", "program": "dft"}, "notes": ["The cut leaves half of one plane on each side, and a face that ends in a whole plane can have very different values.", "The cut breaks 14.9 Bi–O (2.26 to 2.69 Å) and 2.7 Ag–O (2.49 Å) bonds per nm², besides 2.7 Ag–O (2.66 Å) and 1.4 Bi–O (2.89 Å) contacts, for the two new faces together.", "The slab's two sides differ, so its energy and stress are their means, and any pair of numbers is in the order of the terminations.", "The slab is bare and stoichiometric. A learned potential (PET-OMat) chose its cut.", "The values leave out spin–orbit coupling.", "The remaining notes are on the crystal's structure and ground state.", "r²SCAN puts Cu's and Ag's filled d levels too high, so such a compound's gap is typically 0.8 to 1.5 eV too narrow, and can close.", "With spin–orbit coupling a gap in r²SCAN is usually too narrow, so it needn't be nearer the real one than the gap without."], "caution": "Some of these results are doubtful; see the notes after them.", "values": {"mean_surface_energy_J_per_m2": null, "ionisation_energy_eV": null, "electron_affinity_eV": null}, "structure": {"cell": {"a": 5.673, "b": 6.636, "c": 6.885, "alpha": 105.64, "beta": 109.56, "gamma": 99.34}, "sites": [["Ag", "1a", 0, 0, 0], ["Bi", "1a", 0.18, 0.5857, 0.072], ["Bi", "1a", 0.4304, 0.1922, 0.7336], ["Bi", "1a", 0.7499, 0.4104, 0.327], ["P", "1a", 0.3911, 0.6506, 0.6555], ["P", "1a", 0.8098, 0.9665, 0.4295], ["O", "1a", 0.2112, 0.6411, 0.4251], ["O", "1a", 0.2132, 0.5123, 0.7303], ["O", "1a", 0.3527, 0.3189, 0.064], ["O", "1a", 0.5036, 0.8876, 0.8157], ["O", "1a", 0.5965, 0.0818, 0.4408], ["O", "1a", 0.6054, 0.5406, 0.6436], ["O", "1a", 0.6696, 0.7254, 0.2754], ["O", "1a", 0.8249, 0.3502, 0.0138], ["O", "1a", 0.9751, 0.0839, 0.3334], ["O", "1a", 0.9912, 0.9746, 0.6555]], "relaxed_in": "r²SCAN", "starting_structure": "a guess, made by putting other elements into another crystal's structure, and relaxing or resizing it with learned potentials", "slab": {"atoms": 96, "thickness_A": 18.4, "surface_cell": {"a": 6.89, "b": 11.13, "gamma": 73.9}}}, "ground_state": {"method": "r²SCAN", "program": "dft", "energy_above_hull_meV_per_atom": 5, "magnetic_order": "none"}, "notes_on_the_results": {"notes": ["As cut, the slab has an electric field inside, from a polar cut or from charge that passes between its sides, and it wasn't relaxed. Another termination of this face needn't have one. Such a field tilts a slab's levels, and makes its energy depend on its thickness. So its figures are unreliable, and none is given as a value."], "on_the_method": {"known_error": "None applies, since it gives no value."}}, "run_times": {"this_property": ["The learned potential PET-OMat, first guess at the structure, which DFT may not use (16 atoms): 11 s on 4 vCPUs (AMD EPYC).", "The learned potential PET-OMat, screening and relaxations of candidate slabs, 5 runs (at most 128 atoms): from 2.2 min (1 face) to 12 min (16 faces) on 16 vCPUs, summing to 23 min.", "r²SCAN single point, 18 runs: from 6 s (32 atoms, 24 k-points) to 7.3 min (96 atoms, 40 k-points, cell with vacuum) on 16 vCPUs, summing to 29 min.", "r²SCAN single point, 6 runs: from 25 s (16 atoms, 48 k-points) to 33 s (16 atoms, 64 k-points) on 4 vCPUs (Intel Xeon), summing to 2.9 min.", "r²SCAN relaxation in a fixed cell, 2 runs (9 k-points, cell with vacuum): 47 s (32 atoms, 10 steps) and 71 s (48 atoms, 9 steps) on 16 vCPUs (Intel Xeon).", "r²SCAN single point with band energies (48 atoms, 16 k-points, bands at 29 k-points, cell with vacuum): 90 s on 16 vCPUs (Intel Xeon).", "r²SCAN single point with band energies, 2 runs (16 atoms, bands at 1 k-point): 22 s (48 k-points) and 23 s (36 k-points) on 4 vCPUs (Intel Xeon).", "HSE06 single point with band energies (16 atoms, 48 k-points, bands at 3 k-points): 52 s on 16 vCPUs (Intel Xeon).", "HSE06 single point (32 atoms, 6 k-points, cell with vacuum): 27 s on 16 vCPUs (AMD EPYC).", "Together these used 15 vCPU-hours.", "These runs were for 7 cuts of its faces together."]}}